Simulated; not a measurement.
{"formula": "Ca3EuTi4O12", "space_group": "Pm", "property": "Bader charges", "method": {"name": "r²SCAN, with Bader's analysis of the density", "program": "our DFT code", "known_error": "In our tests on over 100 crystals, our DFT code's and VASP's mean charges of an element differed by 0.01 e in the median, and by about 0.3 e at most, in perchlorates, where our DFT code's match a calculation with all the electrons."}, "notes": ["A Bader charge is not an oxidation state: in a salt it's usually smaller, and in an alloy it also counts how the atoms share the space.", "Our own script averages the atoms' charges, and gives any maximum of the density on a bond between two like atoms of a non-metal or metalloid to those atoms.", "Electrons between the atoms, as in an electride, count as an atom's unless the density has a maximum there.", "The remaining notes are on the crystal's structure and ground state.", "r²SCAN can make the volume of a compound of divalent Eu 5% too small.", "r²SCAN can choose the wrong magnetic order in a metal."], "caution": "The crystal's structure or ground state is in some doubt; see the notes after the results.", "structure": {"cell": {"a": 5.398, "b": 7.667, "c": 5.468, "beta": 90.06}, "sites": [["Ca", "1a", 0, 0, 0], ["Ca", "1a", 0.4857, 0, 0.5041], ["Ca", "1b", 0.5014, 0.5, 0.5828], ["Eu", "1b", 0.9841, 0.5, 0.0796], ["Ti", "2c", 0.4918, 0.2474, 0.0425], ["Ti", "2c", 0.9926, 0.248, 0.5421], ["O", "1a", 0.5693, 0, 0.0653], ["O", "1a", 0.9181, 0, 0.5554], ["O", "1b", 0.0681, 0.5, 0.5345], ["O", "1b", 0.4282, 0.5, 0.0202], ["O", "2c", 0.2024, 0.2116, 0.2517], ["O", "2c", 0.28, 0.2086, 0.7547], ["O", "2c", 0.703, 0.2909, 0.3303], ["O", "2c", 0.7786, 0.2826, 0.8268]], "relaxed_in": "r²SCAN", "starting_structure": "a guess, made by putting other elements into another crystal's structure, and relaxing or resizing it with learned potentials"}, "values": {"mean_charges_e": {"Ca": 1.61, "Eu": 1.79, "Ti": 2.31, "O": -1.32}, "mean_basin_volumes_Å3": {"Ca": 11.4, "Eu": 15.4, "Ti": 6.8, "O": 12.5}}, "ground_state": {"method": "r²SCAN", "program": "our DFT code", "energy_above_hull_meV_per_atom": 0, "magnetic_order": "antiferromagnetic", "kind_of_order_is_decided_in_this_method": false}, "notes_on_the_results": {"notes": ["The remaining notes are on the crystal's structure and ground state.", "The magnetic order is undecided, since the lowest states are too close to rank with confidence.", "r²SCAN puts europium's filled 4f states too high, which often closes a gap. In that functional the crystal's electrons nearly fill whole bands, so the real one may well be a semiconductor."]}, "run_times": {"this_property": ["Our DFT code, r²SCAN single point with Bader charges (40 atoms, 225 k-points, spin-polarised): 5.8 min on 16 vCPUs (Intel Xeon)."]}}